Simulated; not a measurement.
{"formula": "Ba3YMnS6", "space_group": "R-3c", "property": "band gap", "method": {"name": "HSE06, without phonons or spin–orbit coupling", "program": "The DFT code, with its own PAW data", "known_error": "In our tests on 44 magnetic insulators of 3d metals, HSE06 missed the measured gap, mostly an edge of absorption, by 0.7 eV on average, and was usually too wide."}, "notes": ["HSE06 can hold up moments and open a false gap in a compound that is really a metal, as many with one d electron or a mixed valence are.", "The remaining notes are on the crystal's structure and ground state.", "Without a U, r²SCAN+rVV10 can turn an insulating sulfide or selenide with moments into a metal, as r²SCAN did GaV₄S₈ in our tests, though most such metals had no gap in HSE06 either.", "r²SCAN+rVV10 can give a metal moments that are too large, or that the real one lacks, and can choose the wrong order."], "caution": "The crystal's structure or ground state is in some doubt; see the notes after the results.", "structure": {"cell": {"a": 11.977, "c": 13.544}, "sites": [["Ba", "18e", 0.379, 0, 0.25], ["Y", "6a", 0, 0, 0.25], ["Mn", "6b", 0, 0, 0], ["S", "36f", 0.0275, 0.1787, 0.3873]], "relaxed_in": "r²SCAN+rVV10", "starting_structure": "a guess, made by putting other elements into another crystal's structure, and relaxing or resizing it with learned potentials"}, "values": {"band_gap_eV": 0.13, "gap_type": null, "least_direct_gap_eV": null}, "ground_state": {"method": "r²SCAN+rVV10", "program": "dft", "energy_above_hull_meV_per_atom": 0, "band_gap_eV": 0.0, "magnetic_order": "ferromagnetic"}, "notes_on_the_results": {"notes": ["By itself the majority spin has a gap of 0.13 eV, and the minority spin one of 3.15.", "The band edges were sought over the whole zone, but the least direct gap wasn't.", "HSE06's state is the lowest that the DFT code found in a search among other orbitals, spin states and valences, in the ground state's cell and magnetic order.", "It lies 4.8 meV per atom below the state that HSE06 reaches without a search, which has no gap.", "Its orbitals appear to be complex ones, which carry currents even without spin–orbit coupling, since the DFT code gave up the symmetry between k and −k for them.", "Exact exchange can favour those in a structure that is held symmetric, whereas a distortion might favour real orbitals, with another gap.", "The search can miss a lower state, and doesn't try orders of the charges or orbitals that need a larger cell.", "The gap is from a k-mesh of 32 points, and changes by under 1% on one of 108.", "The remaining notes are on the crystal's structure and ground state.", "The Mn ions lie on a symmetry axis and, by a rough count from the net moment, may have their d level partly filled. Uniform strains that split it led to no clearly lower state, but no run started from a Jahn–Teller distortion that alternates from ion to ion. So r²SCAN+rVV10 could have missed a gap that needs such a distortion, or an order of the orbitals or charges.", "The ground state's Fermi level lies about 0.3 eV above a gap of about 0.7 eV, with 2 electrons between them for every 22 atoms, and about 0.3 eV below a gap of about 0.9 eV, with 2 holes between them for every 22 atoms."]}, "run_times": {"this_property": ["HSE06 single point (22 atoms, 32 k-points, spin-polarised): 28 s on 16 vCPUs (Intel Xeon).", "HSE06 search for a lower state of the electrons (22 atoms, 32 k-points, spin-polarised): 23 min on 16 vCPUs (Intel Xeon).", "HSE06 single point with a search for the band edges (22 atoms, 32 k-points, spin-polarised): 3.0 min on 16 vCPUs (Intel Xeon).", "HSE06 single point with a search for the band edges, on a denser k-mesh (22 atoms, 108 k-points, spin-polarised): 4.0 min on 16 vCPUs (Intel Xeon).", "Together these used 8.1 vCPU-hours."]}}